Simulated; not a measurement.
{"material": "TaNi3", "structure_type": "space group I4/mmm", "space_group": "I4/mmm (139)", "method": "Plane-wave PAW DFT in our DFT code, on a perfect, fully ordered crystal. r²SCAN, PBEsol and RPBE each relaxed it at 0 K within its space group, and searched its primitive cell for a lower electronic or magnetic state. Each keeps its own lattice. The main method is r²SCAN, whose lattice and moments any further method takes, with no such search. Spin–orbit coupling is left out unless it's named. The values are thermal means at 295 K over the interpolated bands' Fermi surface, of both spins. ρλ is the resistivity times the mean free path if every state has the same path, and at equal specularity and reflection a lower one usually means that walls and grain boundaries cost less. Its mean is that of the mean conductivity. The ballistic conductance is per area of the named plane. Sheets are counted in the double-zone scheme where the space group sticks bands together. These values have no lab check of their own.", "conventional_cell_by_method": {"r²SCAN": {"a_A": 3.5992, "c_A": 7.4149}, "PBEsol": {"a_A": 3.5893, "c_A": 7.3925}, "RPBE": {"a_A": 3.6647, "c_A": 7.5526}}, "primitive_cell_in_r²SCAN": {"vectors_A": [[-1.7996, 1.7996, 3.7075], [1.7996, -1.7996, 3.7075], [1.7996, 1.7996, -3.7075]], "fractional_sites": [["Ta", 0.0, 0.0, 0.0], ["Ni", 0.5, 0.5, 0.0], ["Ni", 0.75, 0.25, 0.5], ["Ni", 0.25, 0.75, 0.5]]}, "by_method": {"r²SCAN": {"rho_lambda_1e-16_ohm_m2": {"along a": 12.8, "along c": 14.8, "mean": 13.4}, "ballistic_conductance_1e15_S_m2": {"(001)": 0.521, "(100)": 0.551, "(110)": 0.599, "(101)": 0.545, "(111)": 0.59, "mean over all planes": 0.561}, "area_of_both_spins_per_A2": 22.9, "mean_speed_1e5_m_s": 5.13, "states_per_eV_and_atom": 0.365}, "PBEsol": {"rho_lambda_1e-16_ohm_m2": {"along a": 12.3, "along c": 15.8, "mean": 13.3}, "ballistic_conductance_1e15_S_m2": {"(001)": 0.505, "(100)": 0.567, "(110)": 0.617, "(101)": 0.555, "(111)": 0.603, "mean over all planes": 0.566}, "area_of_both_spins_per_A2": 23.1, "mean_speed_1e5_m_s": 4.97, "states_per_eV_and_atom": 0.376}, "RPBE": {"rho_lambda_1e-16_ohm_m2": {"along a": 12.9, "along c": 16.1, "mean": 13.9}, "ballistic_conductance_1e15_S_m2": {"(001)": 0.489, "(100)": 0.539, "(110)": 0.587, "(101)": 0.529, "(111)": 0.575, "mean over all planes": 0.541}, "area_of_both_spins_per_A2": 22.1, "mean_speed_1e5_m_s": 4.74, "states_per_eV_and_atom": 0.404}, "r²SCAN with spin–orbit coupling": {"rho_lambda_1e-16_ohm_m2": {"along a": 12.7, "along c": 15.1, "mean": 13.4}, "ballistic_conductance_1e15_S_m2": {"(001)": 0.514, "(100)": 0.554, "(110)": 0.603, "(101)": 0.546, "(111)": 0.592, "mean over all planes": 0.56}, "area_of_both_spins_per_A2": 22.8, "mean_speed_1e5_m_s": 5.07, "states_per_eV_and_atom": 0.369}, "LAK": {"rho_lambda_1e-16_ohm_m2": {"along a": 13.7, "along c": 13.3, "mean": 13.6}, "ballistic_conductance_1e15_S_m2": {"(001)": 0.545, "(100)": 0.519, "(110)": 0.565, "(101)": 0.531, "(111)": 0.567, "mean over all planes": 0.552}, "area_of_both_spins_per_A2": 22.5, "mean_speed_1e5_m_s": 5.16, "states_per_eV_and_atom": 0.355}, "TASK": {"rho_lambda_1e-16_ohm_m2": {"along a": 12.7, "along c": 14.9, "mean": 13.4}, "ballistic_conductance_1e15_S_m2": {"(001)": 0.516, "(100)": 0.551, "(110)": 0.599, "(101)": 0.544, "(111)": 0.59, "mean over all planes": 0.56}, "area_of_both_spins_per_A2": 22.8, "mean_speed_1e5_m_s": 5.42, "states_per_eV_and_atom": 0.346}, "HSE06": {"rho_lambda_1e-16_ohm_m2": {"along a": 11.8, "along c": 18.4, "mean": 13.4}, "ballistic_conductance_1e15_S_m2": {"(001)": 0.459, "(100)": 0.579, "(110)": 0.627, "(101)": 0.557, "(111)": 0.609, "mean over all planes": 0.559}, "area_of_both_spins_per_A2": 22.8, "mean_speed_1e5_m_s": 6.86, "states_per_eV_and_atom": 0.271}}, "no_result": {"r²SCAN in VASP": "It stopped with an error."}, "mean_rho_lambda": {"range_across_methods_as_percent_of_their_mean": 4.4, "over_copper's_in_the_same_functional": {"r²SCAN": 2.04, "PBEsol": 2.03, "RPBE": 2.0, "r²SCAN with spin–orbit coupling": 2.03, "LAK": 2.06, "TASK": 2.04, "HSE06": 2.04}}, "sheets_in_r²SCAN_at_0_K_with_at_least_1_percent_of_the_area": [{"copies": 1, "form": "open", "percent_of_the_area": 92.0, "mean_speed_1e5_m_s": 4.78}, {"copies": 1, "form": "closed, around holes", "percent_of_the_area": 8.4, "mean_speed_1e5_m_s": 8.88}], "percent_of_the_projected_states_within_0.1_eV_of_the_Fermi_level_in_r²SCAN": {"Ta s": 4, "Ta p": 3, "Ta d": 29, "Ni s": 5, "Ni p": 9, "Ni d": 50}, "run_times": ["r²SCAN relaxation of the crystal, with a search for lower electronic states, in our DFT code (4 atoms): 628 s on 32 vCPUs (Intel Xeon).", "PBEsol relaxation of the crystal, with a search for lower electronic states, in our DFT code (4 atoms): 268 s on 32 vCPUs (Intel Xeon).", "RPBE relaxation of the crystal, with a search for lower electronic states, in our DFT code (4 atoms): 655 s on 32 vCPUs (Intel Xeon).", "r²SCAN Fermi surface, in our DFT code (4 atoms): 19 s on 16 vCPUs (AMD EPYC).", "PBEsol Fermi surface, in our DFT code (4 atoms): 14 s on 16 vCPUs (Intel Xeon 6975P-C).", "RPBE Fermi surface, in our DFT code (4 atoms): 16 s on 16 vCPUs (AMD EPYC 9755).", "r²SCAN with spin–orbit coupling Fermi surface, in our DFT code (4 atoms): 80 s on 16 vCPUs (Intel Xeon).", "LAK Fermi surface, in our DFT code (4 atoms): 20 s on 16 vCPUs (Intel Xeon 6975P-C).", "TASK Fermi surface, in our DFT code (4 atoms): 36 s on 16 vCPUs (Intel Xeon).", "HSE06 Fermi surface, in our DFT code (4 atoms): 64 s on 16 vCPUs (Intel Xeon 6975P-C)."]}